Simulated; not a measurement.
{"material": "Ama2 Sr₂GeSe₄(100) on Fm-3m CaF₂(110)", "family": "junctions of semiconductors and insulators", "design": {"substrate": "CaF2", "film": "Sr2GeSe4", "fit": 1}, "method": "One abrupt interface between two stoichiometric slabs in vacuum, at 0 K, with the film strained to the substrate. Indices are on the axes of each space group's standard setting. Each crystal was relaxed beforehand in r²SCAN+rVV10 in VASP. The learned potential PET-MAD ranked its faces and endings, and with D3 chose the arrangement, and but for magnetic metals and some other magnets set the film's thinning and inner displacements and each slab's far face, which DFT holds as they are. r²SCAN+rVV10 in our DFT code (PAW, 480 eV, dipole correction) relaxed up to 6 Å on each side of the interface, and the same atoms of each slab alone, for up to three pairs of endings. The values are those of the pair with the highest work of separation less the cost of its two cuts, which is the potential's less what the bare slabs gain in DFT. Band edges are those of the unstrained bulk crystals in HSE06, plus any spin–orbit shift from r²SCAN in VASP, lined up by the atoms' potentials in each slab's middle, and followed to the interface along any field there.", "check_against_measurements": {"summary": "The valence offsets were compared with published measurements on 103 pairs, whatever face was measured, and the conduction offsets on 40, many of them derived from measured gaps. They were 0.91 and 0.93 eV off (root mean square). Half of the valence offsets were within 0.38 eV, but 19 missed by over 1 eV, and the worst by 3.9 eV. Sorted afterwards, those with a face that is said to be made neutral by a partly filled plane, or with a warning of a field, did no better than predicting no change, and those with a gap of over 6 eV were about 1.2 eV off. The work and the dipole are unchecked. About a fifth of the library was added after this comparison: most of its magnets, ordered alloys and semimetals, every crystal of over 24 atoms, and those with Pr, Nd or a noble gas.", "properties": {"valence offset": {"bar": "missed, with a mean error in a change of 0.92 eV, against a bar of 0.35 and 1.76 for predicting no change", "least_change_taken_as_resolved": "0.95 eV"}, "conduction offset": {"bar": "missed, with a mean error in a change of 0.70 eV, against a bar of 0.35 and 1.42 for predicting no change", "least_change_taken_as_resolved": "0.95 eV"}}}, "known_limit": "Our DFT code often warns that a k-mesh, which is shifted off Γ, lacks the crystal's symmetry. For 107 bulk crystals with that warning, the HSE06 gaps were within 0.1 eV of VASP's. Its effect on the slabs is untested.", "warnings": ["Nothing tests how far the two crystals would react in time, or whether this interface could be grown. Other faces, endings or oxygen contents can give very different values."], "caution": "Some of these results are doubtful; see the notes after them.", "substrate": {"formula": "CaF2", "space_group": "Fm-3m", "lattice_lengths_A": [5.427, 5.427, 5.427], "face": "(110)", "cells_in_the_ending": 1, "outer_planes_before_relaxing": "CaF₂, CaF₂ at 1.9 Å", "on_the_relaxed_bare_face": "each element's outermost atom lies at a depth of 0.0 Å for F and 0.2 Å for Ca", "hse06_gap_eV": 9.49, "r2scan_rvv10_gap_without_spin_orbit_coupling_eV": 7.94, "spin_orbit_coupling_included": false, "bare_ionisation_energy_eV": 8.78, "bare_electron_affinity_eV": -0.71}, "film": {"formula": "Sr2GeSe4", "space_group": "Ama2", "lattice_lengths_A": [10.294, 10.559, 7.439], "face": "(100)", "cells_in_the_ending": 2, "outer_planes_before_relaxing": "Sr, Se₂ at 0.6 Å, Sr₂Ge₂Se₄ at 2.6 Å", "on_the_relaxed_bare_face": "each element's outermost atom lies at a depth of 0.0 Å for Sr, 0.2 Å for Se and 2.0 Å for Ge", "note": "The lattice lengths are the unstrained crystal's, and the bare levels the strained film's.", "hse06_gap_eV": 2.63, "r2scan_rvv10_gap_without_spin_orbit_coupling_eV": 2.13, "spin_orbit_coupling_included": true, "bare_ionisation_energy_eV": 5.29, "bare_electron_affinity_eV": 2.66}, "fit": "2 cells of Sr₂GeSe₄(100) on 4 of CaF₂(110), with [001] along [1-10], in 83.3 Å² and 176 atoms; the film is strained by +3.2% and +2.8% in the plane and −2.4% along its normal", "values": {"valence_offset_eV": 4.49, "conduction_offset_eV": -2.37, "work_of_separation_J_per_m2": 0.59, "shortest_distance_across_A": 2.44, "interface_dipole_eV": 1.0, "alignment": "straddling (type I), with the lower conduction edge in Sr₂GeSe₄ and the higher valence edge in Sr₂GeSe₄"}, "standard_errors": {}, "definitions": {"valence_offset_eV": "The film's valence edge less the substrate's.", "conduction_offset_eV": "The film's conduction edge less the substrate's.", "work_of_separation_J_per_m2": "The energy to part the interface into two relaxed slabs, with the film still strained.", "shortest_distance_across_A": "The shortest distance between an atom of the substrate and one of the film.", "interface_dipole_eV": "How far joining raises the film's levels against the substrate's, from where a common vacuum level puts them."}, "search": ["the learned potential PET-MAD, with D3's dispersion, relaxed 32 placings, and has a work of separation of 0.70 J/m² for this one", "CaF₂ ends, before relaxing and in one cell of its face, in CaF₂, CaF₂ at 1.9 Å", "Sr₂GeSe₄(100) is made neutral by a partly filled outer plane, and ends, before relaxing and in 2 cells of its face, in Sr, Se₂ at 0.6 Å, Sr₂Ge₂Se₄ at 2.6 Å"], "other_endings": [], "bonding": "shortest distance across 2.44 Å (Sr–F, the film's atom first); contacts within 1.17 times their covalent radii and 0.7 Å of both atoms' shortest: Sr–F 3.6 per nm² at 2.44–2.49 Å, Se–Ca 2.4 per nm² at 2.88–2.89 Å", "structure": {"cell_A": [[7.675, 0.0, 0.0], [0.0, 10.854, 0.0], [0.0, 0.0, 51.84]], "symbols": "Ca F F Ca F F Ca F F Ca F F Ca F F Ca F F Ca F F Ca F F Ca F F Ca F F Ca F F Ca F F Ca F F Ca F F Ca F F Ca F F Ca F F Ca F F Ca F F Ca F F Ca F F Ca F F Ca F F Ca F F Ca F F Ca F F Ca F F Ca F F Ca F F Ca F F Ca F F Ca F F Ca F F Ca F F Ca F F Ca F F Ca F F Ca F F Ca F F Ca F F Sr Se Se Sr Ge Se Se Sr Ge Se Se Se Se Sr Sr Se Se Sr Ge Se Se Sr Ge Se Se Se Se Sr Sr Se Se Sr Ge Se Se Sr Ge Se Se Se Se Sr Sr Se Se Sr Ge Se Se Sr Ge Se Se Se Se Sr", "substrate_atoms": 120, "positions_from_the_learned_potential_A": [[1.92, 2.71, 6.79], [0.0, 4.0, 6.61], [0.0, 1.43, 6.6], [0.0, 10.85, 8.46], [1.92, 1.35, 8.56], [1.92, 4.08, 8.57], [1.92, 2.71, 10.48], [0.0, 4.07, 10.45], [0.0, 1.35, 10.45], [0.0, 0.0, 12.38], [1.92, 1.36, 12.38], [1.92, 4.07, 12.38], [1.92, 2.71, 14.3], [0.0, 4.07, 14.3], [0.0, 1.36, 14.3], [0.0, 0.0, 16.22], [1.92, 1.36, 16.22], [1.92, 4.07, 16.22], [1.92, 2.71, 18.13], [0.0, 4.07, 18.13], [0.0, 1.36, 18.13], [0.0, 10.84, 20.01], [1.91, 1.35, 20.04], [1.9, 4.09, 20.04], [1.86, 2.74, 21.95], [7.62, 4.09, 21.94], [7.67, 1.34, 21.91], [0.01, 0.06, 23.8], [1.85, 1.37, 23.82], [1.86, 4.23, 23.78], [1.92, 8.14, 6.79], [0.0, 9.43, 6.61], [0.0, 6.85, 6.6], [0.0, 5.43, 8.46], [1.92, 6.78, 8.56], [1.92, 9.5, 8.57], [1.92, 8.14, 10.48], [0.0, 9.5, 10.45], [0.0, 6.78, 10.45], [0.0, 5.43, 12.38], [1.92, 6.78, 12.38], [1.92, 9.5, 12.38], [1.92, 8.14, 14.3], [0.0, 9.5, 14.3], [0.0, 6.78, 14.3], [0.0, 5.43, 16.22], [1.92, 6.78, 16.22], [1.92, 9.5, 16.22], [1.92, 8.14, 18.13], [0.0, 9.5, 18.13], [0.0, 6.78, 18.13], [0.0, 5.43, 20.03], [1.88, 6.81, 20.13], [1.92, 9.48, 20.13], [1.97, 8.17, 22.1], [7.67, 9.49, 22.08], [0.06, 6.81, 22.25], [7.57, 5.3, 23.91], [2.55, 6.93, 24.34], [2.03, 9.57, 24.04], [5.76, 2.71, 6.79], [3.84, 4.0, 6.61], [3.84, 1.43, 6.6], [3.84, 10.85, 8.46], [5.76, 1.35, 8.56], [5.76, 4.08, 8.57], [5.76, 2.71, 10.48], [3.84, 4.07, 10.45], [3.84, 1.35, 10.45], [3.84, 0.0, 12.38], [5.76, 1.36, 12.38], [5.76, 4.07, 12.38], [5.76, 2.71, 14.3], [3.84, 4.07, 14.3], [3.84, 1.36, 14.3], [3.84, 0.0, 16.22], [5.76, 1.36, 16.22], [5.76, 4.07, 16.22], [5.76, 2.71, 18.13], [3.84, 4.07, 18.13], [3.84, 1.36, 18.13], [3.83, 10.85, 20.02], [5.76, 1.33, 20.04], [5.76, 4.09, 20.03], [5.77, 2.7, 21.95], [3.83, 4.02, 21.85], [3.81, 1.42, 21.88], [3.82, 0.24, 23.74], [5.81, 1.29, 23.79], [5.71, 4.06, 23.86], [5.76, 8.14, 6.79], [3.84, 9.43, 6.61], [3.84, 6.85, 6.6], [3.84, 5.43, 8.46], [5.76, 6.78, 8.56], [5.76, 9.5, 8.57], [5.76, 8.14, 10.48], [3.84, 9.5, 10.45], [3.84, 6.78, 10.45], [3.84, 5.43, 12.38], [5.76, 6.78, 12.38], [5.76, 9.5, 12.38], [5.76, 8.14, 14.3], [3.84, 9.5, 14.3], [3.84, 6.78, 14.3], [3.84, 5.43, 16.22], [5.76, 6.78, 16.22], [5.76, 9.5, 16.22], [5.76, 8.14, 18.13], [3.84, 9.5, 18.13], [3.84, 6.78, 18.13], [3.83, 5.44, 20.0], [5.8, 6.8, 20.14], [5.77, 9.48, 20.11], [5.76, 8.14, 22.05], [3.87, 9.52, 22.03], [3.83, 6.77, 21.95], [3.83, 5.24, 23.68], [5.52, 6.77, 24.07], [5.62, 9.51, 24.09], [0.92, 2.79, 45.24], [3.13, 4.98, 44.96], [7.62, 10.72, 45.11], [5.26, 0.35, 43.08], [4.82, 5.07, 43.3], [2.54, 1.74, 43.09], [6.42, 3.28, 43.25], [1.31, 6.44, 42.82], [1.35, 10.53, 43.22], [6.07, 7.04, 43.59], [3.04, 8.91, 43.4], [3.68, 5.09, 41.23], [7.65, 10.3, 41.29], [0.81, 2.58, 40.74], [4.86, 7.96, 40.83], [3.68, 0.13, 40.15], [7.52, 5.56, 40.15], [5.17, 4.58, 38.23], [5.05, 0.1, 38.23], [2.36, 3.43, 38.23], [6.74, 1.79, 38.23], [1.33, 10.01, 38.23], [1.21, 5.53, 38.23], [6.2, 8.86, 38.23], [2.91, 7.21, 38.23], [3.68, 0.13, 36.31], [7.52, 5.56, 36.31], [0.88, 2.54, 35.72], [4.71, 7.97, 35.72], [3.68, 4.94, 35.12], [7.52, 10.37, 35.12], [5.18, 0.52, 33.21], [5.07, 5.0, 33.21], [2.38, 1.66, 33.21], [6.75, 3.32, 33.21], [1.34, 5.95, 33.21], [1.23, 10.42, 33.21], [6.22, 7.09, 33.21], [2.92, 8.75, 33.21], [3.69, 4.94, 31.3], [7.52, 10.36, 31.3], [1.1, 2.6, 30.56], [4.87, 7.99, 30.59], [3.84, 0.17, 30.26], [7.64, 5.51, 30.27], [5.21, 4.29, 28.57], [5.13, 0.13, 28.26], [2.32, 3.53, 27.84], [6.87, 1.71, 28.09], [1.32, 9.96, 28.56], [1.18, 5.54, 28.23], [6.19, 8.89, 27.93], [2.84, 7.25, 28.25], [3.42, 0.29, 26.65], [7.12, 5.85, 26.7], [4.18, 8.22, 25.57]], "relaxed_positions_A": [[1.92, 2.71, 6.79], [0.0, 4.0, 6.61], [0.0, 1.43, 6.6], [0.0, 10.85, 8.46], [1.92, 1.35, 8.56], [1.92, 4.08, 8.57], [1.92, 2.71, 10.48], [0.0, 4.07, 10.45], [0.0, 1.35, 10.45], [0.0, 0.0, 12.38], [1.92, 1.36, 12.38], [1.92, 4.07, 12.38], [1.92, 2.71, 14.3], [0.0, 4.07, 14.3], [0.0, 1.36, 14.3], [0.0, 0.0, 16.22], [1.92, 1.36, 16.22], [1.92, 4.07, 16.22], [1.92, 2.71, 18.13], [0.0, 4.07, 18.13], [0.0, 1.36, 18.13], [-0.0, 10.84, 20.03], [1.9, 1.35, 20.01], [1.9, 4.1, 20.02], [1.86, 2.75, 21.95], [7.59, 4.06, 21.91], [7.67, 1.36, 21.88], [-0.01, 0.09, 23.78], [1.83, 1.44, 23.8], [1.85, 4.38, 23.67], [1.92, 8.14, 6.79], [0.0, 9.43, 6.61], [0.0, 6.85, 6.6], [0.0, 5.43, 8.46], [1.92, 6.78, 8.56], [1.92, 9.5, 8.57], [1.92, 8.14, 10.48], [0.0, 9.5, 10.45], [0.0, 6.78, 10.45], [0.0, 5.43, 12.38], [1.92, 6.78, 12.38], [1.92, 9.5, 12.38], [1.92, 8.14, 14.3], [0.0, 9.5, 14.3], [0.0, 6.78, 14.3], [0.0, 5.43, 16.22], [1.92, 6.78, 16.22], [1.92, 9.5, 16.22], [1.92, 8.14, 18.13], [0.0, 9.5, 18.13], [0.0, 6.78, 18.13], [0.01, 5.44, 20.05], [1.89, 6.81, 20.09], [1.92, 9.48, 20.11], [1.98, 8.18, 22.13], [7.63, 9.5, 22.0], [0.11, 6.79, 22.2], [7.5, 5.27, 23.87], [2.84, 7.15, 24.33], [1.88, 9.67, 23.86], [5.76, 2.71, 6.79], [3.84, 4.0, 6.61], [3.84, 1.43, 6.6], [3.84, 10.85, 8.46], [5.76, 1.35, 8.56], [5.76, 4.08, 8.57], [5.76, 2.71, 10.48], [3.84, 4.07, 10.45], [3.84, 1.35, 10.45], [3.84, 0.0, 12.38], [5.76, 1.36, 12.38], [5.76, 4.07, 12.38], [5.76, 2.71, 14.3], [3.84, 4.07, 14.3], [3.84, 1.36, 14.3], [3.84, 0.0, 16.22], [5.76, 1.36, 16.22], [5.76, 4.07, 16.22], [5.76, 2.71, 18.13], [3.84, 4.07, 18.13], [3.84, 1.36, 18.13], [3.83, 10.85, 20.03], [5.75, 1.33, 20.02], [5.75, 4.09, 20.01], [5.73, 2.68, 21.93], [3.82, 4.02, 21.84], [3.77, 1.4, 21.87], [3.76, 0.19, 23.75], [5.75, 1.25, 23.71], [5.66, 4.04, 23.81], [5.76, 8.14, 6.79], [3.84, 9.43, 6.61], [3.84, 6.85, 6.6], [3.84, 5.43, 8.46], [5.76, 6.78, 8.56], [5.76, 9.5, 8.57], [5.76, 8.14, 10.48], [3.84, 9.5, 10.45], [3.84, 6.78, 10.45], [3.84, 5.43, 12.38], [5.76, 6.78, 12.38], [5.76, 9.5, 12.38], [5.76, 8.14, 14.3], [3.84, 9.5, 14.3], [3.84, 6.78, 14.3], [3.84, 5.43, 16.22], [5.76, 6.78, 16.22], [5.76, 9.5, 16.22], [5.76, 8.14, 18.13], [3.84, 9.5, 18.13], [3.84, 6.78, 18.13], [3.83, 5.44, 20.0], [5.81, 6.8, 20.11], [5.75, 9.48, 20.06], [5.77, 8.14, 22.04], [3.89, 9.52, 22.01], [3.84, 6.76, 21.9], [3.84, 5.3, 23.66], [5.64, 6.73, 23.95], [5.68, 9.47, 24.06], [0.98, 2.83, 45.3], [3.18, 5.03, 45.02], [7.68, 10.77, 45.17], [5.32, 0.39, 43.13], [4.87, 5.12, 43.36], [2.6, 1.78, 43.15], [6.48, 3.32, 43.3], [1.37, 6.48, 42.87], [1.41, 10.58, 43.28], [6.13, 7.08, 43.64], [3.09, 8.95, 43.45], [3.74, 5.14, 41.29], [7.7, 10.35, 41.35], [0.87, 2.62, 40.8], [4.92, 8.0, 40.89], [3.74, 0.18, 40.2], [7.57, 5.6, 40.2], [5.23, 4.63, 38.29], [5.11, 0.15, 38.29], [2.42, 3.48, 38.29], [6.8, 1.83, 38.29], [1.39, 10.05, 38.29], [1.27, 5.57, 38.29], [6.25, 8.9, 38.29], [2.96, 7.26, 38.29], [3.74, 0.18, 36.37], [7.58, 5.6, 36.37], [0.93, 2.59, 35.77], [4.77, 8.01, 35.77], [3.74, 4.99, 35.18], [7.58, 10.42, 35.18], [5.24, 0.57, 33.27], [5.13, 5.04, 33.27], [2.44, 1.71, 33.27], [6.81, 3.37, 33.27], [1.4, 5.99, 33.27], [1.29, 10.47, 33.27], [6.27, 7.14, 33.27], [2.97, 8.79, 33.27], [3.74, 4.98, 31.35], [7.58, 10.41, 31.35], [1.12, 2.62, 30.63], [4.83, 8.01, 30.71], [3.88, 0.25, 30.3], [7.66, 5.52, 30.29], [5.22, 4.31, 28.63], [5.2, 0.13, 28.32], [2.33, 3.53, 27.84], [6.92, 1.73, 28.08], [1.4, 10.03, 28.61], [1.19, 5.54, 28.25], [6.3, 8.89, 28.15], [2.86, 7.25, 28.27], [3.54, 0.15, 26.64], [7.11, 5.82, 26.68], [4.59, 8.09, 25.75]], "largest_force_eV_per_A": 0.062}, "notes_on_the_results": {"warnings": ["Sr₂GeSe₄'s bare levels, and so the dipole, are those of its partly filled plane, and may be far from a real surface's. So may the line-up, where the crystals hardly bond."]}, "run_times": ["structure search with the learned potential PET-MAD and D3 (176 atoms): 287 s on 16 vCPUs (AMD EPYC).", "r²SCAN+rVV10 potentials and edges of a bulk crystal in our DFT code, 2 runs (3 to 14 atoms): 9 to 10 s each on 16 vCPUs (AMD EPYC, Intel Xeon).", "HSE06 band edges of a bulk crystal in our DFT code, 2 runs (3 to 14 atoms): 5 to 34 s each on 16 vCPUs (AMD EPYC, Intel Xeon).", "r²SCAN+rVV10 relaxation of a slab in our DFT code, 3 runs (56 to 176 atoms): 190 to 1,469 s each on 16 vCPUs (Intel Xeon).", "r²SCAN+rVV10 single point of a slab in our DFT code, 3 runs (56 to 176 atoms): 53 to 610 s each on 16 vCPUs (Intel Xeon)."]}